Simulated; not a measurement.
{"material": "P6/mmm LaCu₂(0001) on P-3m1 La₂O₃(01-11)", "family": "metals on semiconductors and insulators", "design": {"substrate": "La2O3", "film": "LaCu2", "fit": 1}, "method": "One abrupt interface between two stoichiometric slabs in vacuum, at 0 K, with the film strained to the substrate. Indices are on the axes of each space group's standard setting. Each crystal was relaxed beforehand in r²SCAN+rVV10 in VASP. The learned potential PET-MAD ranked its faces and endings, and with D3 chose the arrangement, and but for magnetic metals and some other magnets set the film's thinning and inner displacements and each slab's far face, which DFT holds as they are. r²SCAN+rVV10 in our DFT code (PAW, 480 eV, dipole correction) relaxed up to 6 Å on each side of the interface, and the same atoms of each slab alone, for up to three pairs of endings. The values are those of the pair with the highest work of separation less the cost of its two cuts, which is the potential's less what the bare slabs gain in DFT. Band edges are those of the unstrained bulk crystals in HSE06, plus any spin–orbit shift from r²SCAN in VASP, lined up by the atoms' potentials in each slab's middle, and followed to the interface along any field there.", "check_against_measurements": {"summary": "The barriers were compared with published measurements on 249 pairs, whatever face was measured and with a pair's two barriers related by its measured gap, and were 0.45 eV off for electrons and 0.53 for holes (root mean square), with the largest misses on wide gaps. Their differences between two substrates under one metal beat predicting none, though for electrons only narrowly without the gaps of over 5 eV, but those between two metals on one substrate didn't: they were 0.44 eV off against 0.38, though 70% of those measured at 0.2 eV or more had the right sign. The works were compared with those of 62 pairs, mostly from liquid drops on ceramics or glass and then raised by 28% (the median by which the solid metals' calculated surface energies exceed their liquids' measured surface tensions), and were 0.76 J/m² too high on average, most of all on nitrides, SiC and diamond, and their differences were worse than predicting none (1.04 against 0.54 J/m²). The dipole is unchecked. Where two metals' barriers were calculated to differ by 0.65 eV or more, the measured difference was typically a third of that, so a ranking of metals is the calculation's, and may not hold in real contacts. The 25 electron barriers that were calculated at 0.6 eV or less, with 1.5 eV or more for holes, were 0.5 eV too low on average. About a fifth of the library was added after this comparison: most of its magnets, ordered alloys and semimetals, every crystal of over 24 atoms, and those with Pr, Nd or a noble gas. Eleven electron barriers with those metals, seven of them Cr's, were then 0.77 eV off, or 0.43 without Cr on BN, which was 2.2 eV too low. Three more were stopped unfinished.", "properties": {"electron barrier": {"bar": "missed, with an error in a change of substrate of 0.63 eV, against a bar of 0.40 and 1.31 for predicting no change", "least_change_taken_as_resolved": "0.65 eV"}, "hole barrier": {"bar": "missed, with an error in a change of substrate of 0.80 eV, against a bar of 0.40 and 1.71 for predicting no change", "least_change_taken_as_resolved": "0.8 eV"}}, "failed": {"a barrier's change between two metals on one substrate": "an error of 0.44 eV, against a bar of 0.40 and 0.38 for predicting no change", "work of separation": "an error in a change of 1.04 J/m², against a bar of 0.45 and 0.54 for predicting no change"}}, "known_limit": "Against measurements of liquid metals on crystals with a gap, this method's works of separation did worse than predicting no change. They are those of ideal, clean faces, and can be many times the measured ones, above all on diamond, SiC and nitrides.", "warnings": ["Nothing tests how far the two crystals would react in time, or whether this interface could be grown. Other faces, endings or oxygen contents can give very different values."], "substrate": {"formula": "La2O3", "space_group": "P-3m1", "lattice_lengths_A": [3.924, 3.924, 6.077], "face": "(01-11)", "cells_in_the_ending": 1, "outer_planes_before_relaxing": "O, LaO at 0.8 Å, La at 1.2 Å, O at 1.9 Å", "on_the_relaxed_bare_face": "each element's outermost atom lies at a depth of 0.0 Å for O and 0.6 Å for La", "hse06_gap_eV": 5.27, "r2scan_rvv10_gap_without_spin_orbit_coupling_eV": 4.18, "spin_orbit_coupling_included": true, "bare_ionisation_energy_eV": 5.93, "bare_electron_affinity_eV": 0.65}, "film": {"formula": "LaCu2", "space_group": "P6/mmm", "lattice_lengths_A": [4.283, 4.283, 3.848], "face": "(0001)", "cells_in_the_ending": 1, "outer_planes_before_relaxing": "Cu₂, La at 1.9 Å", "on_the_relaxed_bare_face": "each element's outermost atom lies at a depth of 0.0 Å for Cu and 1.8 Å for La", "note": "The lattice lengths are the unstrained crystal's, and the bare levels the strained film's.", "bare_work_function_eV": 4.34}, "fit": "7 cells of LaCu₂(0001) on 4 of La₂O₃(01-11), with [1-100] along [1-213], in 109.3 Å² and 203 atoms; the film is strained by +1.8% and −3.5% in the plane and +1.7% along its normal", "values": {"electron_barrier_eV": 2.14, "hole_barrier_eV": 3.14, "work_of_separation_J_per_m2": 1.04, "shortest_distance_across_A": 1.96, "interface_dipole_eV": 1.54}, "standard_errors": {}, "definitions": {"electron_barrier_eV": "The substrate's conduction edge less the Fermi level.", "hole_barrier_eV": "The Fermi level less the substrate's valence edge.", "work_of_separation_J_per_m2": "The energy to part the interface into two relaxed slabs, with the film still strained.", "shortest_distance_across_A": "The shortest distance between an atom of the substrate and one of the film.", "interface_dipole_eV": "How far joining raises the film's levels against the substrate's, from where a common vacuum level puts them."}, "search": ["the learned potential PET-MAD, with D3's dispersion, relaxed 32 placings of 2 pairs of endings, and has a work of separation of 1.12 J/m² for this one", "La₂O₃ ends, before relaxing and in one cell of its face, in O, LaO at 0.8 Å, La at 1.2 Å, O at 1.9 Å", "LaCu₂ ends, before relaxing and in one cell of its face, in Cu₂, La at 1.9 Å"], "other_endings": ["in the same DFT with LaCu₂ ending in La, Cu₂ at 1.9 Å, which ranks 0.08 J/m² behind: electron barrier 0.94 eV, hole barrier 4.33 eV, dipole +1.18 eV and work of separation 0.96 J/m², with a bare work function of 2.77 eV for LaCu₂ and La–O nearest across (its joined cell's furthest atom, of La, moved 0.48 Å)"], "bonding": "shortest distance across 1.96 Å (Cu–O, the film's atom first); contacts within 1.17 times their covalent radii and 0.7 Å of both atoms' shortest: Cu–O 5.5 per nm² at 1.96–2.16 Å, Cu–La 11.0 per nm² at 3.20–3.85 Å", "structure": {"cell_A": [[-1.962, 6.963, 0.0], [-13.734, -6.963, 0.0], [0.0, 0.0, 44.8]], "symbols": "O La O La O O La O La O O La O La O O La O La O O La O La O O La O La O O La O La O O La O La O O La O La O O La O La O O La O La O O La O La O O La O La O O La O La O O La O La O O La O La O O La O La O O La O La O O La O La O O La O La O O La O La O O La O La O O La O La O O La O La O O La O La O O La O La O O La O La O O La O La O La Cu Cu La Cu Cu La Cu Cu La Cu Cu La Cu Cu La Cu Cu La Cu Cu La Cu Cu La Cu Cu La Cu Cu La Cu Cu La Cu Cu La Cu Cu La Cu Cu La Cu Cu La Cu Cu La Cu Cu La Cu Cu La Cu Cu La Cu Cu La Cu Cu", "substrate_atoms": 140, "positions_from_the_learned_potential_A": [[-7.85, -1.0, 7.03], [-5.89, -2.13, 7.62], [-9.81, 2.83, 8.04], [-7.85, 1.05, 8.18], [-9.81, -0.06, 8.82], [-5.89, -2.62, 9.89], [-7.85, -3.78, 10.52], [-7.85, 1.31, 10.72], [-5.89, -0.53, 11.11], [-7.85, -1.65, 11.75], [-9.81, 2.65, 12.84], [-7.85, 1.53, 13.51], [-5.89, -0.33, 13.77], [-7.85, -2.18, 14.03], [-7.85, 3.65, 14.7], [-7.85, 0.99, 15.81], [-5.89, -0.13, 16.48], [-7.85, -1.99, 16.74], [-7.85, 3.12, 17.0], [-9.81, 1.99, 17.67], [-5.89, -0.66, 18.77], [-7.85, -1.79, 19.44], [-7.85, 3.32, 19.7], [-9.81, 1.46, 19.96], [-7.85, 0.34, 20.63], [-7.84, -2.34, 21.74], [-7.84, 3.52, 22.42], [-9.78, 1.67, 22.83], [-7.85, -0.2, 22.94], [-5.85, -1.32, 23.58], [-7.82, 3.11, 24.75], [-9.77, 1.92, 25.38], [-11.8, 0.01, 25.38], [-5.91, -1.69, 25.87], [-7.86, -2.89, 26.38], [-3.93, -1.0, 7.03], [-3.93, 4.84, 7.62], [-5.88, 2.83, 8.04], [-3.93, 1.05, 8.18], [-5.89, -0.06, 8.82], [-3.92, 4.35, 9.89], [-5.89, 3.18, 10.52], [-3.93, 1.31, 10.72], [-1.96, -0.53, 11.11], [-3.92, -1.65, 11.75], [-5.89, 2.65, 12.84], [-3.92, 1.53, 13.51], [-1.96, -0.33, 13.77], [-5.89, 4.78, 14.03], [-3.92, 3.65, 14.7], [-3.92, 0.99, 15.81], [-1.96, -0.13, 16.48], [-3.92, -1.99, 16.74], [-3.92, 3.12, 17.0], [-5.89, 1.99, 17.67], [-1.96, -0.66, 18.77], [-3.92, -1.79, 19.44], [-3.92, 3.32, 19.7], [-5.89, 1.46, 19.96], [-3.92, 0.34, 20.63], [-5.9, 4.66, 21.73], [-3.94, 3.52, 22.4], [-5.87, 1.7, 22.75], [-3.94, -0.16, 22.91], [-3.96, 5.64, 23.53], [-3.94, 3.09, 24.73], [-5.9, 1.97, 25.39], [-7.75, 0.19, 25.35], [-3.88, 5.28, 25.79], [-5.91, 4.07, 26.66], [-1.96, 5.97, 7.03], [-13.74, -2.13, 7.62], [-1.96, 2.83, 8.04], [-13.74, -5.92, 8.18], [-1.96, -0.06, 8.82], [-13.73, -2.62, 9.89], [-1.96, 3.18, 10.52], [-13.74, -5.66, 10.72], [-13.73, -0.53, 11.11], [-1.96, 5.31, 11.75], [-1.96, 2.65, 12.84], [-13.73, -5.44, 13.51], [-13.73, -0.33, 13.77], [-1.96, 4.78, 14.03], [-13.73, -3.31, 14.7], [-13.73, -5.97, 15.81], [-13.73, -0.13, 16.48], [-1.96, 4.98, 16.74], [-13.73, -3.84, 17.0], [-1.96, 1.99, 17.67], [-13.73, -0.66, 18.77], [-1.96, 5.17, 19.44], [-13.73, -3.65, 19.7], [-1.96, 1.46, 19.96], [-13.73, -6.63, 20.63], [-1.97, 4.63, 21.73], [-13.74, -3.45, 22.4], [-1.99, 1.7, 22.76], [-1.96, 6.77, 22.92], [-13.74, -1.36, 23.58], [-13.73, -3.91, 24.71], [-1.95, 1.97, 25.37], [-3.9, 0.13, 25.61], [-13.7, -1.79, 25.87], [-1.96, 4.09, 26.46], [-11.77, -1.0, 7.03], [-9.82, -2.13, 7.62], [-11.77, -4.13, 8.04], [-11.77, 1.05, 8.18], [-13.73, -0.06, 8.82], [-9.81, -2.62, 9.89], [-11.77, -3.78, 10.52], [-11.77, 1.31, 10.72], [-9.81, -0.53, 11.11], [-11.77, -1.65, 11.75], [-11.77, -4.31, 12.84], [-11.77, 1.53, 13.51], [-9.81, -0.33, 13.77], [-11.77, -2.18, 14.03], [-9.81, -3.31, 14.7], [-11.77, 0.99, 15.81], [-9.81, -0.13, 16.48], [-11.77, -1.99, 16.74], [-9.81, -3.84, 17.0], [-11.77, -4.97, 17.67], [-9.81, -0.66, 18.77], [-11.77, -1.79, 19.44], [-9.81, -3.65, 19.7], [-11.77, -5.5, 19.96], [-11.77, 0.34, 20.63], [-11.76, -2.34, 21.74], [-9.8, -3.47, 22.43], [-11.78, -5.29, 22.78], [-11.76, -0.22, 22.95], [-9.8, -1.39, 23.62], [-9.81, -3.98, 24.74], [-11.78, -5.12, 25.32], [-0.09, 0.12, 25.34], [-9.88, -1.83, 25.9], [-11.8, -3.03, 26.46], [-8.73, 1.64, 37.77], [-7.41, -3.0, 36.1], [-9.21, -4.65, 36.1], [-8.74, 1.64, 34.11], [-7.38, -2.98, 32.21], [-9.21, -4.61, 32.25], [-8.73, 1.72, 30.22], [-7.49, -3.02, 28.29], [-9.38, -4.62, 28.45], [-12.94, 0.65, 37.77], [-11.61, -4.0, 36.1], [-13.42, -5.64, 36.1], [-12.94, 0.65, 34.11], [-11.63, -3.96, 32.28], [-13.44, -5.66, 32.24], [-12.99, 0.87, 30.31], [-11.7, -3.78, 28.26], [-13.42, -5.64, 28.38], [-9.85, -2.34, 37.77], [-10.49, -0.02, 36.1], [-12.29, -1.66, 36.1], [-9.86, -2.34, 34.11], [-10.48, 0.02, 32.18], [-12.31, -1.61, 32.11], [-9.8, -2.3, 30.3], [-10.47, 0.1, 28.5], [-12.3, -1.45, 28.82], [-1.44, -0.35, 37.77], [-2.08, 1.97, 36.1], [-3.89, 0.33, 36.1], [-1.45, -0.35, 34.11], [-2.1, 1.92, 32.18], [-3.9, 0.29, 32.2], [-1.56, -0.48, 30.22], [-2.1, 1.73, 28.53], [-3.92, 0.31, 27.68], [-14.06, -3.33, 37.77], [-14.69, -1.01, 36.1], [-2.76, 4.3, 36.1], [-14.06, -3.33, 34.11], [-14.72, -1.03, 32.11], [-2.78, 4.26, 32.18], [-14.05, -3.43, 30.3], [-14.7, -0.95, 28.82], [-2.55, 4.15, 28.32], [-5.65, -1.34, 37.77], [-6.29, 0.98, 36.1], [-8.09, -0.67, 36.1], [-5.66, -1.34, 34.11], [-6.26, 0.97, 32.15], [-8.08, -0.64, 32.19], [-5.61, -1.39, 30.19], [-6.23, 0.89, 28.42], [-8.12, -0.58, 28.43], [-4.53, 2.64, 37.77], [-5.16, 4.95, 36.1], [-6.97, 3.31, 36.1], [-4.53, 2.64, 34.11], [-5.17, 4.91, 32.18], [-6.97, 3.29, 32.18], [-4.49, 2.54, 30.15], [-5.2, 4.85, 28.41], [-7.01, 3.21, 28.28]], "relaxed_positions_A": [[-7.85, -1.0, 7.03], [-5.89, -2.13, 7.62], [-9.81, 2.83, 8.04], [-7.85, 1.05, 8.18], [-9.81, -0.06, 8.82], [-5.89, -2.62, 9.89], [-7.85, -3.78, 10.52], [-7.85, 1.31, 10.72], [-5.89, -0.53, 11.11], [-7.85, -1.65, 11.75], [-9.81, 2.65, 12.84], [-7.85, 1.53, 13.51], [-5.89, -0.33, 13.77], [-7.85, -2.18, 14.03], [-7.85, 3.65, 14.7], [-7.85, 0.99, 15.81], [-5.89, -0.13, 16.48], [-7.85, -1.99, 16.74], [-7.85, 3.12, 17.0], [-9.81, 1.99, 17.67], [-5.89, -0.66, 18.77], [-7.85, -1.79, 19.44], [-7.85, 3.32, 19.7], [-9.81, 1.46, 19.96], [-7.85, 0.34, 20.63], [-7.84, -2.38, 21.73], [-7.84, 3.49, 22.44], [-9.78, 1.63, 22.81], [-7.85, -0.22, 22.96], [-5.85, -1.35, 23.61], [-7.82, 3.03, 24.76], [-9.77, 1.85, 25.43], [-11.78, -0.02, 25.39], [-5.91, -1.75, 25.9], [-7.85, -2.96, 26.45], [-3.93, -1.0, 7.03], [-3.93, 4.84, 7.62], [-5.88, 2.83, 8.04], [-3.93, 1.05, 8.18], [-5.89, -0.06, 8.82], [-3.92, 4.35, 9.89], [-5.89, 3.18, 10.52], [-3.93, 1.31, 10.72], [-1.96, -0.53, 11.11], [-3.92, -1.65, 11.75], [-5.89, 2.65, 12.84], [-3.92, 1.53, 13.51], [-1.96, -0.33, 13.77], [-5.89, 4.78, 14.03], [-3.92, 3.65, 14.7], [-3.92, 0.99, 15.81], [-1.96, -0.13, 16.48], [-3.92, -1.99, 16.74], [-3.92, 3.12, 17.0], [-5.89, 1.99, 17.67], [-1.96, -0.66, 18.77], [-3.92, -1.79, 19.44], [-3.92, 3.32, 19.7], [-5.89, 1.46, 19.96], [-3.92, 0.34, 20.63], [-5.9, 4.62, 21.72], [-3.94, 3.49, 22.41], [-5.87, 1.66, 22.75], [-3.94, -0.19, 22.93], [-3.96, 5.61, 23.56], [-3.95, 3.02, 24.74], [-5.9, 1.92, 25.44], [-7.8, 0.1, 25.39], [-3.88, 5.21, 25.82], [-5.9, 4.01, 26.69], [-1.96, 5.97, 7.03], [-13.74, -2.13, 7.62], [-1.96, 2.83, 8.04], [-13.74, -5.92, 8.18], [-1.96, -0.06, 8.82], [-13.73, -2.62, 9.89], [-1.96, 3.18, 10.52], [-13.74, -5.66, 10.72], [-13.73, -0.53, 11.11], [-1.96, 5.31, 11.75], [-1.96, 2.65, 12.84], [-13.73, -5.44, 13.51], [-13.73, -0.33, 13.77], [-1.96, 4.78, 14.03], [-13.73, -3.31, 14.7], [-13.73, -5.97, 15.81], [-13.73, -0.13, 16.48], [-1.96, 4.98, 16.74], [-13.73, -3.84, 17.0], [-1.96, 1.99, 17.67], [-13.73, -0.66, 18.77], [-1.96, 5.17, 19.44], [-13.73, -3.65, 19.7], [-1.96, 1.46, 19.96], [-13.73, -6.63, 20.63], [-1.97, 4.59, 21.72], [-13.73, -3.48, 22.42], [-1.99, 1.66, 22.77], [-1.96, 6.74, 22.94], [-13.74, -1.39, 23.59], [-13.73, -3.98, 24.73], [-1.95, 1.91, 25.4], [-3.9, 0.08, 25.62], [-13.71, -1.84, 25.88], [-1.98, 4.02, 26.53], [-11.77, -1.0, 7.03], [-9.82, -2.13, 7.62], [-11.77, -4.13, 8.04], [-11.77, 1.05, 8.18], [-13.73, -0.06, 8.82], [-9.81, -2.62, 9.89], [-11.77, -3.78, 10.52], [-11.77, 1.31, 10.72], [-9.81, -0.53, 11.11], [-11.77, -1.65, 11.75], [-11.77, -4.31, 12.84], [-11.77, 1.53, 13.51], [-9.81, -0.33, 13.77], [-11.77, -2.18, 14.03], [-9.81, -3.31, 14.7], [-11.77, 0.99, 15.81], [-9.81, -0.13, 16.48], [-11.77, -1.99, 16.74], [-9.81, -3.84, 17.0], [-11.77, -4.97, 17.67], [-9.81, -0.66, 18.77], [-11.77, -1.79, 19.44], [-9.81, -3.65, 19.7], [-11.77, -5.5, 19.96], [-11.77, 0.34, 20.63], [-11.76, -2.38, 21.73], [-9.8, -3.5, 22.44], [-11.78, -5.33, 22.79], [-11.76, -0.25, 22.96], [-9.8, -1.42, 23.61], [-9.81, -4.03, 24.74], [-11.77, -5.16, 25.36], [-0.07, 0.05, 25.37], [-9.86, -1.86, 25.9], [-11.79, -3.06, 26.52], [-8.74, 1.62, 37.91], [-7.42, -3.03, 36.25], [-9.22, -4.67, 36.25], [-8.75, 1.62, 34.26], [-7.39, -3.02, 32.36], [-9.22, -4.64, 32.37], [-8.74, 1.69, 30.33], [-7.49, -3.04, 28.37], [-9.37, -4.64, 28.52], [-12.94, 0.62, 37.91], [-11.62, -4.02, 36.25], [-13.42, -5.67, 36.25], [-12.95, 0.62, 34.26], [-11.64, -4.0, 32.41], [-13.46, -5.69, 32.35], [-13.01, 0.82, 30.4], [-11.7, -3.83, 28.33], [-13.43, -5.69, 28.45], [-9.86, -2.36, 37.91], [-10.5, -0.04, 36.25], [-12.3, -1.69, 36.25], [-9.87, -2.36, 34.26], [-10.49, -0.02, 32.29], [-12.32, -1.63, 32.24], [-9.79, -2.33, 30.41], [-10.5, 0.07, 28.57], [-12.31, -1.51, 28.84], [-1.45, -0.37, 37.91], [-2.09, 1.95, 36.25], [-3.89, 0.3, 36.25], [-1.46, -0.37, 34.26], [-2.11, 1.89, 32.31], [-3.92, 0.26, 32.34], [-1.58, -0.51, 30.33], [-2.11, 1.7, 28.59], [-3.94, 0.26, 27.76], [-14.06, -3.35, 37.91], [-14.7, -1.04, 36.25], [-2.77, 4.28, 36.25], [-14.07, -3.35, 34.26], [-14.73, -1.07, 32.21], [-2.79, 4.24, 32.31], [-14.04, -3.46, 30.41], [-14.71, -1.0, 28.88], [-2.57, 4.1, 28.41], [-5.66, -1.36, 37.91], [-6.29, 0.95, 36.25], [-8.1, -0.69, 36.25], [-5.66, -1.37, 34.26], [-6.27, 0.93, 32.27], [-8.1, -0.67, 32.31], [-5.62, -1.44, 30.31], [-6.24, 0.83, 28.49], [-8.16, -0.62, 28.51], [-4.53, 2.61, 37.91], [-5.17, 4.93, 36.25], [-6.98, 3.29, 36.25], [-4.54, 2.61, 34.26], [-5.18, 4.87, 32.33], [-6.98, 3.26, 32.33], [-4.53, 2.53, 30.27], [-5.22, 4.82, 28.47], [-7.01, 3.15, 28.34]], "largest_force_eV_per_A": 0.022}, "run_times": ["structure search with the learned potential PET-MAD and D3 (203 atoms): 317 s on 16 vCPUs (AMD EPYC).", "r²SCAN+rVV10 potentials and edges of a bulk crystal in our DFT code (5 atoms): 6 s on 16 vCPUs (AMD EPYC).", "HSE06 band edges of a bulk crystal in our DFT code (5 atoms): 7 s on 16 vCPUs (AMD EPYC).", "r²SCAN+rVV10 relaxation of a slab in our DFT code, 2 runs (140 to 203 atoms): 208 to 2,282 s each on 16 vCPUs (Intel Xeon).", "r²SCAN+rVV10 single point of a slab in our DFT code (203 atoms): 659 s on 60 vCPUs (Intel Xeon).", "r²SCAN+rVV10 single point of a slab in our DFT code (140 atoms): 371 s on 16 vCPUs (Intel Xeon).", "r²SCAN+rVV10 relaxation of a slab in our DFT code, 4 runs (63 to 203 atoms): 210 to 7,832 s each on 16 vCPUs (Intel Xeon).", "r²SCAN+rVV10 single point of a slab in our DFT code, 2 runs (63 atoms): 508 to 791 s each on 16 vCPUs (Intel Xeon).", "r²SCAN+rVV10 single point of a slab in our DFT code (203 atoms): 2,029 s on 60 vCPUs (Intel Xeon)."]}